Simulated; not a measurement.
{"reaction": "Si(CH3)3(N(CH3)2) + SiF(OH)(OSiH3)2 → Si(CH3)3(OSiF(OSiH3)2) + HN(CH3)2", "site": "SiF(OH)(OSiH3)2 stands for a silanol beside a fluoride. The surface is silica.", "what": "Exchange. It breaks Si–N and H–O, and makes Si–O and H–N.", "about": "In area-selective deposition, unwanted growth often starts at a few sites or flaws of the surface that should stay bare. This is one first reaction at such a site, of a precursor, a fragment of one, an inhibitor, a co-reactant or a by-product. The second reactant is a small molecule that stands for one site of a surface, and its other groups only cap the bonds that would go on into the solid. It's free in the gas, so it lacks the solid's stiffness, crowding and neighbouring sites, and a cap that bends round and binds can set a value or a trend. Each molecule is taken as a monomer, though some dimerise, as many of Al's do. The entropies and rates are those of two free molecules, so they don't give a chance of sticking to a surface. The reaction was listed by rule, so the same pair may react faster in another way, and its molecules may never have been made. A complex may be held by a cap, and needn't be the lowest. Formulas show which atoms were joined at the start, and no multiple bonds.", "method": {"program": "PySCF 2.15.1, in Gaussian basis sets with density fitting. Elements beyond Kr have scalar-relativistic core potentials, and lighter ones no relativity.", "search": "The learned potential OrbMol-v2 searched each molecule's shapes, conformers and spins. It sought the path from random guesses with the bonds half made, and by drawing the free molecules together, and followed each saddle down on both sides. Isomers of one complex are taken to interconvert freely.", "structures": "The lowest few forms of each molecule and the lowest path's saddles were relaxed in ωB97X-D3(BJ), in def2-TZVP with def2-SVP on C and H. So were that path's intermediates, and the reactants' complex and the deepest one where the potential binds them by over 34 kJ/mol, in one whole spin. That functional also gave the harmonic vibrations (by finite differences), the dipoles, the Mayer bond orders and the Hirshfeld charges, whose free atoms are spherical, spin-restricted Hartree–Fock ones.", "energies": "Single points on those structures in def2-TZVPD, with no counterpoise correction. ωB97M-V is the main method, and each molecule has the spin that is lowest in it. Open shells are unrestricted, and so is a singlet saddle, pair's complex or molecule with a partly filled d shell, where ωB97X-D3(BJ) finds that lower. Those states were tested for stability only in that functional, from which the others start. The d⁰ molecules of Cr, Ru and Os were tested too, unless a doubt says otherwise, but are taken as open shells only where all four functionals prefer that by 8 kJ/mol or more, since exact exchange favours it. Other singlet molecules are restricted and untested. r²SCAN has no exact exchange, and usually puts barriers too low. Spin–orbit coupling is left out, but for the levels of free O, OH and halogen atoms, which are from separate first-order PBE0 runs in our DFT code.", "thermal_terms": "Ideal gases at 1 bar, of rigid rotors with unscaled harmonic vibrations, each in one conformer. The entropy of modes under about 100 cm⁻¹ is damped by Grimme's formula. All the methods share these terms.", "rates": "Transition-state theory from the free reactants over each saddle, with Eckart's tunnelling. That is in series with their meeting, as hard spheres 5 Å across, and with the products' parting, by detailed balance with such a meeting (or for a single product, with its falling apart at kT/h). They're forward rates, in the limit of high pressure, with any complex in a steady state. An error of 10 kJ/mol changes one eightfold at 300 °C. The shared entropies' error can be tenfold too, and isn't in the spread."}, "known_errors": ["Against measurements on small molecules, ωB97M-V missed three of our five marks. Its reaction enthalpies are off by 7 kJ/mol on average (8%) in 27 cases with no transition metal, which passed, and by 20 (24%) in 14 with one, which missed. Its 16 rates of abstraction are off threefold on average, which passed. Its 12 other rates are off twentyfold, and their changes between like cases by 106%, which missed. The worst are its only two of transition metals: Ti(NMe2)4 with NH3 is ten million times too slow, for no known reason, and Fe(CO)4 with H2, which changes spin, 20,000 times too fast. Its 20 activation energies are off by 7 kJ/mol (42%), which missed. In that order CCSD(T), which lacks that Ti case, is off by 6%, 16%, elevenfold, eightfold and 21%. Four more cases have no calculated rate. Nearly all the rates are of silanes and germanes, and none is of Mo, W, Ru, Rh or Ir, nor of an exchange between centres, a silylation, an addition to an oxo or a transfer of O.", "In 47 random cases with a rate, most of them small, a separate search from other random starts gave one over ten times higher in 1 (2%), by 300,000 times, and over ten times lower in 2.", "DFT refines only the potential's lowest saddle for a stage, unless that fails. ", "No site's model was checked against a measurement on a surface. So a small difference between two sites may be chance."], "molecules": {"Si(CH3)3(N(CH3)2)": {"spin": "singlet", "reacting_bonds": ["Si–N 1.74 Å, order 1.07"], "charges_e": ["Si +0.41"], "dipole_D": 0.31, "symmetry_number": 1}, "SiF(OH)(OSiH3)2": {"spin": "singlet", "reacting_bonds": ["H–O 0.96 Å, order 0.93"], "dipole_D": 1.27, "symmetry_number": 1}, "Si(CH3)3(OSiF(OSiH3)2)": {"spin": "singlet", "reacting_bonds": ["Si–O 1.67 Å, order 1.02"], "charges_e": ["Si +0.46"], "dipole_D": 2.64, "symmetry_number": 1}, "HN(CH3)2": {"spin": "singlet", "reacting_bonds": ["H–N 1.01 Å, order 0.98"], "dipole_D": 1.07, "symmetry_number": 1}}, "reaction_enthalpy_at_298_K_kJ_mol": {"ωB97M-V": -74.7, "PW6B95-D3(BJ)": -79.7, "PBE0-D3(BJ)": -74.4, "r²SCAN-D4": -76.7, "range": "5.3 kJ/mol, 7% of their mean size", "signs": "agree"}, "of_which_zero_point_kJ_mol": 5.1, "reaction_entropy_at_298_K_J_mol_K": -27.9, "ωB97M-V_reaction_free_energy_at_1_bar_kJ_mol": {"100 °C": -64.1, "200 °C": -60.9, "300 °C": -57.5, "400 °C": -54.1}, "paths": [{"whole_spin": "singlet", "tries": 224, "path": "The lowest found. A lower one may exist.", "stages": [{"saddle_between": "the reactants' complex and the products' complex, by descents on the potential, whose saddle is like this one", "imaginary_mode_cm-1": "96i", "enthalpy_over_the_free_reactants_at_298_K_kJ_mol": {"ωB97M-V": 13.6, "PW6B95-D3(BJ)": 15.6, "PBE0-D3(BJ)": 15.1, "r²SCAN-D4": 14.1, "range": "2.0 kJ/mol, 14% of their mean size", "signs": "agree"}, "of_which_zero_point_kJ_mol": 15.1, "entropy_at_298_K_J_mol_K": -231.7, "parting": ["Si–N 1.91 Å, order 0.74", "H–O 1.67 Å, order 0.11"], "forming": ["Si–O 2.31 Å, order 0.28", "H–N 1.04 Å, order 0.86"], "charge_on_the_first_reactants_atoms_e": 0.39, "structure_Å": "C 0.00 0.00 0.00; H 0.41 -0.72 -0.72; H -0.91 -0.41 0.45; H 0.74 0.18 0.79; N -0.31 1.27 -0.68; C -1.34 1.12 -1.72; H -1.08 0.28 -2.39; H -2.31 0.92 -1.26; H -1.39 2.04 -2.31; Si -0.63 2.75 0.49; C 0.77 3.01 1.69; H 0.45 2.83 2.73; H 1.62 2.35 1.46; H 1.14 4.04 1.60; C -1.98 1.92 1.53; H -1.63 1.07 2.13; H -2.86 1.60 0.95; H -2.35 2.68 2.25; C -1.51 4.20 -0.28; H -2.51 4.35 0.16; H -0.91 5.11 -0.12; H -1.62 4.10 -1.37; O 1.00 3.29 -1.06; H 0.54 1.68 -1.13; Si 1.85 4.55 -1.45; F 1.63 5.79 -0.46; O 1.49 5.11 -2.95; Si 0.59 4.35 -4.08; H -0.84 4.25 -3.68; H 1.09 2.97 -4.33; H 0.67 5.13 -5.34; O 3.46 4.24 -1.41; Si 4.17 2.80 -1.10; H 3.91 2.34 0.29; H 3.68 1.74 -2.03; H 5.64 2.95 -1.28"}], "lowest_complexes_found": [{"what": "the reactants' complex", "enthalpy_over_the_free_reactants_at_298_K_kJ_mol": {"ωB97M-V": -49.9, "PW6B95-D3(BJ)": -49.7, "PBE0-D3(BJ)": -54.7, "r²SCAN-D4": -53.9, "range": "5.0 kJ/mol, 10% of their mean size", "signs": "agree"}, "entropy_at_298_K_J_mol_K": -205.3, "parting": ["Si–N 1.77 Å, order 0.93", "H–O 1.01 Å, order 0.83"], "forming": ["Si–O 3.55 Å, order 0.03", "H–N 1.70 Å, order 0.12"], "charge_on_the_first_reactants_atoms_e": 0.18}]}], "rates": {"°C": [100, 200, 300, 400], "log10_rate_constant_cm3_per_molecule_and_s": {"ωB97M-V": [-20.5, -19.9, -19.5, -19.3], "PW6B95-D3(BJ)": [-20.7, -20.1, -19.7, -19.4], "PBE0-D3(BJ)": [-20.7, -20.1, -19.7, -19.4], "r²SCAN-D4": [-20.5, -20.0, -19.6, -19.3], "range": [0.2, 0.2, 0.2, 0.1]}, "ωB97M-V_log10_chance_per_collision": [-10.9, -10.4, -10.1, -9.8], "ωB97M-V_limited_at_300_°C_by": "a saddle", "ωB97M-V_tunnelling_factor_at_the_highest_saddle": [1.0, 1.0, 1.0, 1.0]}, "run_times": ["search over shapes, conformers and spins, with the learned potential OrbMol-v2, 3 runs (10 to 22 atoms): 25 to 97 s each on 4 vCPUs (AMD EPYC).", "ωB97X-D3(BJ) relaxations and vibrations, and single points in four functionals, in PySCF, 2 runs (14 to 22 atoms): 660 to 922 s each on 8 vCPUs (AMD EPYC).", "search over shapes, conformers and spins, with the learned potential OrbMol-v2 (26 atoms): 116 s on 16 vCPUs (AMD EPYC).", "ωB97X-D3(BJ) relaxations and vibrations, and single points in four functionals, in PySCF (26 atoms): 3,409 s on 16 vCPUs (AMD EPYC).", "ωB97X-D3(BJ) relaxations and vibrations, and single points in four functionals, in PySCF (10 atoms): 95 s on 4 vCPUs (AMD EPYC).", "search for a reaction's path, with the learned potential OrbMol-v2, 2 runs (36 atoms): 2,308 to 2,390 s each on 16 vCPUs (AMD EPYC).", "ωB97X-D3(BJ) saddle search and vibrations, and single points in four functionals, in PySCF (36 atoms): 4,948 s on 32 vCPUs (AMD EPYC).", "ωB97X-D3(BJ) relaxation of a complex, its vibrations, and single points in four functionals, in PySCF (36 atoms): 4,926 s on 32 vCPUs (AMD EPYC)."]}